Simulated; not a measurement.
{"material": "Cmc2₁ SrBi₂Ta₂O₉(100) on Cmc2₁ Ca₃Ti₂O₇(100)", "family": "junctions of semiconductors and insulators", "design": {"substrate": "Ca3Ti2O7", "film": "SrBi2Ta2O9", "fit": 1}, "method": "One abrupt interface between two stoichiometric slabs in vacuum, at 0 K, with the film strained to the substrate. Indices are on the axes of each space group's standard setting. Each crystal was relaxed beforehand in r²SCAN+rVV10 in VASP. The learned potential PET-MAD ranked its faces and endings, and with D3 chose the arrangement, and but for magnetic metals and some other magnets set the film's thinning and inner displacements and each slab's far face, which DFT holds as they are. r²SCAN+rVV10 in our DFT code (PAW, 480 eV, dipole correction) relaxed up to 6 Å on each side of the interface, and the same atoms of each slab alone, for up to three pairs of endings. The values are those of the pair with the highest work of separation less the cost of its two cuts, which is the potential's less what the bare slabs gain in DFT. Band edges are those of the unstrained bulk crystals in HSE06, plus any spin–orbit shift from r²SCAN in VASP, lined up by the atoms' potentials in each slab's middle, and followed to the interface along any field there.", "check_against_measurements": {"summary": "The valence offsets were compared with published measurements on 103 pairs, whatever face was measured, and the conduction offsets on 40, many of them derived from measured gaps. They were 0.91 and 0.93 eV off (root mean square). Half of the valence offsets were within 0.38 eV, but 19 missed by over 1 eV, and the worst by 3.9 eV. Sorted afterwards, those with a face that is said to be made neutral by a partly filled plane, or with a warning of a field, did no better than predicting no change, and those with a gap of over 6 eV were about 1.2 eV off. The work and the dipole are unchecked. About a fifth of the library was added after this comparison: most of its magnets, ordered alloys and semimetals, every crystal of over 24 atoms, and those with Pr, Nd or a noble gas.", "properties": {"valence offset": {"bar": "missed, with a mean error in a change of 0.92 eV, against a bar of 0.35 and 1.76 for predicting no change", "least_change_taken_as_resolved": "0.95 eV"}, "conduction offset": {"bar": "missed, with a mean error in a change of 0.70 eV, against a bar of 0.35 and 1.42 for predicting no change", "least_change_taken_as_resolved": "0.95 eV"}}}, "known_limit": "Our DFT code often warns that a k-mesh, which is shifted off Γ, lacks the crystal's symmetry. For 107 bulk crystals with that warning, the HSE06 gaps were within 0.1 eV of VASP's. Its effect on the slabs is untested.", "warnings": ["Only those faces of SrBi₂Ta₂O₉ that have small cells were tried, so it may have one of lower energy.", "Nothing tests how far the two crystals would react in time, or whether this interface could be grown. Other faces, endings or oxygen contents can give very different values."], "caution": "Some of these results are doubtful; see the notes after them.", "substrate": {"formula": "Ca3Ti2O7", "space_group": "Cmc2_1", "lattice_lengths_A": [19.41, 5.4, 5.436], "face": "(100)", "cells_in_the_ending": 1, "outer_planes_before_relaxing": "Ca₂O₂, Ti₂O₂ at 1.8 Å, O₂ at 2.2 Å", "on_the_relaxed_bare_face": "each element's outermost atom lies at a depth of 0.0 Å for O, 0.2 Å for Ca and 1.9 Å for Ti", "hse06_gap_eV": 4.03, "r2scan_rvv10_gap_without_spin_orbit_coupling_eV": 2.87, "spin_orbit_coupling_included": false, "bare_ionisation_energy_eV": 5.39, "bare_electron_affinity_eV": 1.36}, "film": {"formula": "SrBi2Ta2O9", "space_group": "Cmc2_1", "lattice_lengths_A": [24.755, 5.533, 5.518], "face": "(100)", "cells_in_the_ending": 1, "outer_planes_before_relaxing": "O₂, Bi₂ at 1.3 Å, O₂ at 2.3 Å (the cut goes through a plane of O₄, and leaves it partly filled, with O₂)", "on_the_relaxed_bare_face": "each element's outermost atom lies at a depth of 0.0 Å for O, 1.1 Å for Bi, 4.2 Å for Ta and 6.3 Å for Sr", "note": "The lattice lengths are the unstrained crystal's, and the bare levels the strained film's.", "hse06_gap_eV": 3.74, "r2scan_rvv10_gap_without_spin_orbit_coupling_eV": 2.9, "spin_orbit_coupling_included": true, "bare_ionisation_energy_eV": 8.5, "bare_electron_affinity_eV": 4.76}, "fit": "1 cell of SrBi₂Ta₂O₉(100) on 1 of Ca₃Ti₂O₇(100), with [001] along [010], in 29.4 Å² and 104 atoms; the film is strained by −1.8% and −2.1% in the plane and +1.6% along its normal", "values": {"valence_offset_eV": -0.07, "conduction_offset_eV": -0.36, "work_of_separation_J_per_m2": 1.75, "shortest_distance_across_A": 2.28, "interface_dipole_eV": 3.04, "alignment": "between types I and II, as the two valence edges are nearly level"}, "standard_errors": {}, "definitions": {"valence_offset_eV": "The film's valence edge less the substrate's.", "conduction_offset_eV": "The film's conduction edge less the substrate's.", "work_of_separation_J_per_m2": "The energy to part the interface into two relaxed slabs, with the film still strained.", "shortest_distance_across_A": "The shortest distance between an atom of the substrate and one of the film.", "interface_dipole_eV": "How far joining raises the film's levels against the substrate's, from where a common vacuum level puts them."}, "search": ["the learned potential PET-MAD, with D3's dispersion, relaxed 32 placings, and has a work of separation of 1.75 J/m² for this one", "Ca₃Ti₂O₇ ends, before relaxing and in one cell of its face, in Ca₂O₂, Ti₂O₂ at 1.8 Å, O₂ at 2.2 Å", "SrBi₂Ta₂O₉ ends, before relaxing and in one cell of its face, in O₂, Bi₂ at 1.3 Å, O₂ at 2.3 Å (the cut goes through a plane of O₄, and leaves it partly filled, with O₂)"], "other_endings": [], "bonding": "shortest distance across 2.28 Å (Bi–O, the film's atom first); contacts within 1.17 times their covalent radii and 0.7 Å of both atoms' shortest: Bi–O 6.8 per nm² at 2.28–2.48 Å, O–Ca 13.6 per nm² at 2.31–2.42 Å", "structure": {"cell_A": [[5.4, 0.0, 0.0], [0.0, 5.436, 0.0], [0.0, 0.0, 57.6]], "symbols": "O O Ca Ca O O Ti Ti O O Ca Ca O O O O Ti Ti O O Ca Ca O O O O Ca Ca O O Ti Ti O O Ca Ca O O O O Ti Ti O O Ca Ca O O O O Bi Bi O O Ta Ta O O O O Sr Sr O O O O O O Ta Ta O O Bi Bi O O O O Bi Bi O O Ta Ta O O O O Sr Sr O O O O Ta Ta O O O O Bi Bi O O", "substrate_atoms": 48, "positions_from_the_learned_potential_A": [[1.7, 2.78, 6.97], [3.7, 0.07, 6.97], [1.46, 0.46, 7.18], [3.95, 3.18, 7.18], [0.25, 4.52, 8.59], [5.15, 1.8, 8.59], [1.35, 2.98, 8.82], [4.05, 0.26, 8.82], [2.46, 1.29, 9.12], [2.95, 4.01, 9.13], [4.04, 2.73, 10.79], [1.36, 0.01, 10.79], [4.43, 0.29, 10.77], [0.97, 3.01, 10.77], [2.91, 4.06, 12.4], [2.49, 1.34, 12.4], [4.05, 0.23, 12.69], [1.35, 2.95, 12.69], [5.19, 1.77, 12.93], [0.21, 4.49, 12.93], [4.01, 3.12, 14.4], [1.39, 0.41, 14.4], [3.71, 0.1, 14.6], [1.69, 2.82, 14.6], [4.39, 2.82, 16.63], [1.01, 0.1, 16.63], [4.09, 0.41, 16.82], [1.31, 3.12, 16.82], [2.91, 4.49, 18.3], [2.49, 1.77, 18.3], [4.05, 2.95, 18.54], [1.35, 0.23, 18.54], [5.19, 1.34, 18.83], [0.21, 4.06, 18.83], [1.34, 2.73, 20.45], [4.04, 0.13, 20.47], [1.64, 0.37, 20.46], [3.74, 2.83, 20.47], [0.23, 4.04, 22.05], [5.22, 1.36, 22.45], [1.29, 0.1, 22.42], [3.94, 2.97, 22.39], [2.52, 1.78, 22.65], [2.98, 4.54, 22.27], [1.09, 2.86, 24.09], [3.83, 0.27, 24.1], [1.41, 5.12, 24.28], [4.2, 3.45, 24.36], [2.39, 3.9, 50.63], [5.09, 4.67, 50.63], [0.75, 3.3, 49.55], [3.45, 5.25, 49.54], [3.82, 3.54, 48.21], [1.12, 5.0, 48.21], [3.81, 2.94, 46.42], [1.11, 0.16, 46.42], [5.36, 1.72, 46.49], [2.66, 1.39, 46.5], [2.39, 4.17, 45.93], [5.09, 4.38, 45.93], [3.74, 0.2, 44.3], [1.04, 2.91, 44.29], [1.15, 0.42, 44.3], [3.85, 2.69, 44.3], [5.05, 4.41, 42.55], [2.35, 4.13, 42.55], [2.68, 1.36, 42.15], [5.38, 1.75, 42.15], [1.11, 0.18, 42.14], [3.81, 2.93, 42.15], [1.14, 5.29, 40.29], [3.83, 3.25, 40.29], [3.6, 0.04, 39.28], [0.9, 3.06, 39.28], [2.32, 1.52, 38.02], [5.03, 1.59, 38.03], [5.03, 4.31, 37.99], [2.33, 4.24, 37.98], [0.9, 0.35, 36.73], [3.6, 2.76, 36.73], [3.83, 0.54, 35.72], [1.14, 2.58, 35.72], [3.81, 0.21, 33.87], [1.11, 2.9, 33.87], [5.38, 4.47, 33.86], [2.69, 4.07, 33.86], [2.35, 1.41, 33.46], [5.05, 1.7, 33.46], [3.74, 2.92, 31.72], [1.04, 0.19, 31.71], [1.15, 3.14, 31.72], [3.85, 5.4, 31.72], [5.06, 1.69, 30.03], [2.36, 1.42, 30.03], [1.13, 2.89, 29.59], [3.82, 0.22, 29.57], [2.7, 4.07, 29.53], [0.01, 4.47, 29.52], [1.07, 2.41, 27.76], [3.75, 0.69, 27.76], [4.01, 2.75, 26.52], [1.31, 0.45, 26.64], [5.24, 1.4, 25.54], [2.52, 1.71, 25.53]], "relaxed_positions_A": [[1.7, 2.78, 6.97], [3.7, 0.07, 6.97], [1.46, 0.46, 7.18], [3.95, 3.18, 7.18], [0.25, 4.52, 8.59], [5.15, 1.8, 8.59], [1.35, 2.98, 8.82], [4.05, 0.26, 8.82], [2.46, 1.29, 9.12], [2.95, 4.01, 9.13], [4.04, 2.73, 10.79], [1.36, 0.01, 10.79], [4.43, 0.29, 10.77], [0.97, 3.01, 10.77], [2.91, 4.06, 12.4], [2.49, 1.34, 12.4], [4.05, 0.23, 12.69], [1.35, 2.95, 12.69], [5.19, 1.77, 12.93], [0.21, 4.49, 12.93], [4.01, 3.12, 14.4], [1.39, 0.41, 14.4], [3.71, 0.1, 14.6], [1.69, 2.82, 14.6], [4.39, 2.82, 16.63], [1.01, 0.1, 16.63], [4.09, 0.41, 16.82], [1.31, 3.12, 16.82], [2.91, 4.49, 18.3], [2.49, 1.77, 18.3], [4.05, 2.95, 18.54], [1.35, 0.23, 18.54], [5.19, 1.34, 18.83], [0.21, 4.06, 18.83], [1.33, 2.71, 20.45], [4.04, 0.13, 20.47], [1.64, 0.37, 20.46], [3.73, 2.83, 20.47], [0.24, 4.03, 22.05], [5.22, 1.36, 22.44], [1.3, 0.09, 22.42], [3.94, 2.97, 22.39], [2.52, 1.78, 22.65], [2.99, 4.56, 22.28], [1.09, 2.85, 24.09], [3.83, 0.27, 24.1], [1.41, 5.13, 24.29], [4.2, 3.45, 24.36], [2.39, 3.9, 50.65], [5.09, 4.66, 50.65], [0.75, 3.3, 49.57], [3.45, 5.25, 49.56], [3.82, 3.54, 48.23], [1.12, 5.0, 48.23], [3.81, 2.94, 46.44], [1.11, 0.16, 46.44], [5.36, 1.72, 46.51], [2.66, 1.38, 46.52], [2.39, 4.16, 45.95], [5.09, 4.37, 45.95], [3.74, 0.2, 44.31], [1.04, 2.91, 44.31], [1.15, 0.42, 44.31], [3.84, 2.69, 44.31], [5.05, 4.41, 42.57], [2.35, 4.13, 42.57], [2.68, 1.36, 42.17], [5.38, 1.74, 42.17], [1.11, 0.18, 42.16], [3.81, 2.93, 42.16], [1.13, 5.29, 40.3], [3.83, 3.25, 40.3], [3.6, 0.04, 39.29], [0.9, 3.06, 39.29], [2.32, 1.52, 38.04], [5.02, 1.59, 38.04], [5.02, 4.31, 38.0], [2.32, 4.24, 38.0], [0.9, 0.35, 36.75], [3.6, 2.76, 36.74], [3.83, 0.53, 35.74], [1.14, 2.57, 35.74], [3.81, 0.21, 33.88], [1.11, 2.9, 33.88], [5.38, 4.47, 33.87], [2.69, 4.07, 33.88], [2.34, 1.41, 33.47], [5.04, 1.7, 33.48], [3.74, 2.91, 31.73], [1.04, 0.19, 31.73], [1.15, 3.14, 31.73], [3.84, 5.4, 31.73], [5.06, 1.69, 30.04], [2.36, 1.42, 30.05], [1.12, 2.89, 29.6], [3.82, 0.22, 29.58], [2.7, 4.07, 29.55], [0.01, 4.48, 29.54], [1.07, 2.4, 27.78], [3.74, 0.69, 27.77], [4.01, 2.75, 26.53], [1.32, 0.45, 26.65], [5.24, 1.4, 25.55], [2.52, 1.71, 25.54]], "largest_force_eV_per_A": 0.043}, "notes_on_the_results": {"warnings": ["In the slab of SrBi₂Ta₂O₉, the elements' potentials have shifted from the bulk's by amounts that differ by 0.43 eV, and their mean places its edges.", "SrBi₂Ta₂O₉'s bare levels, and so the dipole, are those of its partly filled plane, and may be far from a real surface's. So may the line-up, where the crystals hardly bond."]}, "run_times": ["structure search with the learned potential PET-MAD and D3 (104 atoms): 349 s on 16 vCPUs (AMD EPYC).", "r²SCAN+rVV10 potentials and edges of a bulk crystal in our DFT code, 2 runs (24 to 28 atoms): 9 to 16 s each on 16 vCPUs (AMD EPYC).", "HSE06 band edges of a bulk crystal in our DFT code, 2 runs (24 to 28 atoms): 19 to 33 s each on 60 vCPUs (AMD EPYC).", "r²SCAN+rVV10 relaxation of a slab in our DFT code, 3 runs (48 to 104 atoms): 56 to 199 s each on 16 vCPUs (AMD EPYC).", "r²SCAN+rVV10 single point of a slab in our DFT code, 3 runs (48 to 104 atoms): 27 to 385 s each on 16 vCPUs (AMD EPYC, Intel Xeon)."]}